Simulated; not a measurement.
{"formula": "YZrIr", "space_group": "Pnma", "property": "plasma frequency and Fermi velocity", "method": {"name": "r²SCAN", "program": "The DFT code and BoltzTraP2 26.3.1", "known_error": "In our tests on 28 metals, its plasma frequencies missed the measured ones by 13% in the median and were mostly too high, most of all in the magnets Fe and FeSn, at 1.7 and 2.6 times the measured."}, "notes": ["BoltzTraP2 interpolated the bands from 340 irreducible k-points. The sums over the Fermi surface are at 300 K, without spin–orbit coupling. The plasma frequency is Drude's, unscreened. All electrons are taken to have one mean free path λ, which isn't calculated. Correlations that make electrons heavier are left out."], "structure": {"cell": {"a": 7.062, "b": 4.589, "c": 8.288}, "sites": [["Y", "4c", 0.0133, 0.25, 0.1772], ["Zr", "4c", 0.1422, 0.25, 0.5769], ["Ir", "4c", 0.2706, 0.25, 0.9114]], "relaxed_in": "r²SCAN", "starting_structure": "a guess, made by putting other elements into another crystal's structure, and relaxing or resizing it with learned potentials"}, "values": {"plasma_frequency_eV": 2.45, "rms_fermi_velocity_1e5_m_per_s": 2.43, "resistivity_times_mean_free_path_1e-16_ohm_m2": 21.9, "lowest_plasma_frequency_eV": 2.06, "highest_plasma_frequency_eV": 3.02, "resistivity_times_mean_free_path_along_best_axis_1e-16_ohm_m2": 15.1, "resistivity_times_mean_free_path_along_worst_axis_1e-16_ohm_m2": 29.8}, "ground_state": {"method": "r²SCAN", "program": "dft", "energy_above_hull_meV_per_atom": 0, "magnetic_order": "none"}, "notes_on_the_results": {"notes": ["The plasma frequency is 3.02 eV along b, 2.15 along c and 2.06 along a, with a root mean square of 2.45. On their own k-mesh, these sums have 0.87 states per eV and atom at the Fermi level.", "The resistivity times λ is 15.1 × 10⁻¹⁶ Ω m² along b, 26.9 along a and 29.8 along c, with a harmonic mean of 21.9."]}, "run_times": {"this_property": ["r²SCAN single point with band energies, 5 runs (12 atoms, 168 k-points): from 9 s (bands at 60 k-points) to 23 s (bands at 320 k-points) on 16 vCPUs (AMD EPYC), summing to 84 s.", "BoltzTraP2, band interpolation and Boltzmann transport, 3 runs (12 atoms, 8 bands): from 3 s (60 irreducible k-points) to 3 s (340 irreducible k-points) on 4 vCPUs (AMD EPYC), summing to 9 s.", "Together these used 23 vCPU-minutes."]}}